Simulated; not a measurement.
{"series": "The (107)[010] symmetric tilt boundary in C11b crystals", "what_changes": "the crystal", "about": "These values are gathered from the members' own records, and the series may have further members that aren't given here. A pair of members is compared in the methods that have both. The methods disagree on it if two put it in opposite orders, each by more than any stated margin, and it's otherwise too close to tell if one is within that margin. Signs are counted likewise. A percentage is null where the mean size is within the margin. Agreement between methods doesn't show that they're right.", "quantities": [{"quantity": "the boundary's energy, in J/m²", "methods_and_checks": ["DFT at 0 K in the DFT code, on the lowest form that a search with potentials found, but for any that was set aside. r²SCAN relaxed it, and PBEsol and RPBE are single points, scaled to their own bulk volumes. The boundary has the crystal's own composition. The parted faces keep the boundary's repeat, with no larger reconstruction, and may keep part of the boundary. A larger repeat or a further search may find a weaker cut. Our energies of conducting compounds' boundaries have no lab check, as we found no usable measurement."], "members": [{"member": "MoSi2", "r²SCAN": 2.127, "PBEsol": 2.127, "RPBE": 1.923}, {"member": "WSi2", "r²SCAN": 2.326, "PBEsol": 2.29, "RPBE": 2.08}], "agreement": {"margin": 0.02, "all methods": {"on_each_member's_sign": {"agree": 2, "disagree": 0}, "on_each_pair's_order": {"agree": 1, "disagree": 0}}, "PBEsol against r²SCAN": {"on_each_member's_sign": {"agree": 2, "disagree": 0}, "on_each_pair's_order": {"agree": 1, "disagree": 0}, "mean_difference": -0.018, "mean_absolute_difference_as_percent_of_the_mean_size": 0.8, "mean_absolute_difference_in_changes_between_members_as_percent_of_their_mean_size": 18.1}, "RPBE against r²SCAN": {"on_each_member's_sign": {"agree": 2, "disagree": 0}, "on_each_pair's_order": {"agree": 1, "disagree": 0}, "mean_difference": -0.225, "mean_absolute_difference_as_percent_of_the_mean_size": 10.1, "mean_absolute_difference_in_changes_between_members_as_percent_of_their_mean_size": 21.1}}}, {"quantity": "the work of separation, in J/m²", "methods_and_checks": ["DFT at 0 K in the DFT code, on the lowest form that a search with potentials found, but for any that was set aside. r²SCAN relaxed it, and PBEsol and RPBE are single points, scaled to their own bulk volumes. The boundary has the crystal's own composition. The parted faces keep the boundary's repeat, with no larger reconstruction, and may keep part of the boundary. A larger repeat or a further search may find a weaker cut. Our energies of conducting compounds' boundaries have no lab check, as we found no usable measurement."], "members": [{"member": "MoSi2", "r²SCAN": 2.98, "PBEsol": 3.3, "RPBE": 2.53}, {"member": "WSi2", "r²SCAN": 3.17, "PBEsol": 3.44, "RPBE": 2.68}], "agreement": {"margin": 0.04, "all methods": {"on_each_member's_sign": {"agree": 2, "disagree": 0}, "on_each_pair's_order": {"agree": 1, "disagree": 0}}, "PBEsol against r²SCAN": {"on_each_member's_sign": {"agree": 2, "disagree": 0}, "on_each_pair's_order": {"agree": 1, "disagree": 0}, "mean_difference": 0.295, "mean_absolute_difference_as_percent_of_the_mean_size": 9.6, "mean_absolute_difference_in_changes_between_members_as_percent_of_their_mean_size": 26.3}, "RPBE against r²SCAN": {"on_each_member's_sign": {"agree": 2, "disagree": 0}, "on_each_pair's_order": {"agree": 1, "disagree": 0}, "mean_difference": -0.47, "mean_absolute_difference_as_percent_of_the_mean_size": 15.3, "mean_absolute_difference_in_changes_between_members_as_percent_of_their_mean_size": 21.1}}}, {"quantity": "the excess volume, in Å³/Å²", "methods_and_checks": ["DFT at 0 K in the DFT code, on the lowest form that a search with potentials found, but for any that was set aside. r²SCAN relaxed it, and PBEsol and RPBE are single points, scaled to their own bulk volumes. The boundary has the crystal's own composition. The parted faces keep the boundary's repeat, with no larger reconstruction, and may keep part of the boundary. A larger repeat or a further search may find a weaker cut. Our energies of conducting compounds' boundaries have no lab check, as we found no usable measurement."], "members": [{"member": "MoSi2", "r²SCAN": 0.28}, {"member": "WSi2", "r²SCAN": 0.33}]}]}